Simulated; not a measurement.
{"material": "I4₁md NbAs(001) on F-43m TiNiSn(110)", "family": "metals on semiconductors and insulators", "design": {"substrate": "TiNiSn", "film": "NbAs", "fit": 1}, "method": "One abrupt interface between two stoichiometric slabs in vacuum, at 0 K, with the film strained to the substrate. The bulk runs that line the slabs up are on that build too, but HSE06's edges are from an earlier one, and keep the places that they have there against the middle of r²SCAN+rVV10's gap. Indices are on the axes of each space group's standard setting. Each crystal was relaxed beforehand in r²SCAN+rVV10 in VASP. The learned potential PET-MAD ranked its faces and endings, and with D3 chose the arrangement, and but for magnetic metals and some other magnets set the film's thinning and inner displacements and each slab's far face, which DFT holds as they are. On earlier builds of our DFT code (PAW, 480 eV, dipole correction), r²SCAN+rVV10 first relaxed up to 6 Å on each side of the interface, and the same atoms of each slab alone, for up to three pairs of endings. The reported pair is the one that then had the highest work of separation less the cost of its two cuts, which is the potential's less what the bare slabs gain in DFT. The (001) of NbAs is cut with its metal outermost. Wherever its bare slab's outer plane isn't yet wholly of As, the method starts that slab again with its outer bilayer slid and turned over, so that each Nb lies over an atom of As in the next bilayer, and each As over one of Nb. The film is then joined to the substrate again. PET-MAD, with D3, tries 48 placings of the two relaxed slabs as rigid bodies, and r²SCAN+rVV10 relaxes the best. That cell ends 0.13 J/m² below the first, so it's reported, and its positions from the learned potential are that placing's. In the reported joined cell, NbAs's outer plane is wholly of As. The other bare slab is the search's own, and may not be its lowest. Band edges are those of the unstrained bulk crystals in HSE06, plus any spin–orbit shift, lined up by the atoms' potentials in each slab's middle, and followed to the interface along any field there. The spin–orbit shifts of TiNiSn are from r²SCAN in VASP.", "check_against_measurements": {"summary": "The barriers were compared with published measurements on 249 pairs, whatever face was measured and with a pair's two barriers related by its measured gap, and were 0.45 eV off for electrons and 0.53 for holes (root mean square), with the largest misses on wide gaps. Their differences between two substrates under one metal beat predicting none, though for electrons only narrowly without the gaps of over 5 eV, but those between two metals on one substrate didn't: they were 0.44 eV off against 0.38, though 70% of those measured at 0.2 eV or more had the right sign. The works were compared with those of 62 pairs, mostly from liquid drops on ceramics or glass and then raised by 28% (the median by which the solid metals' calculated surface energies exceed their liquids' measured surface tensions), and were 0.76 J/m² too high on average, most of all on nitrides, SiC and diamond, and their differences were worse than predicting none (1.04 against 0.54 J/m²). The dipole is unchecked. Where two metals' barriers were calculated to differ by 0.65 eV or more, the measured difference was typically a third of that, so a ranking of metals is the calculation's, and may not hold in real contacts. The 25 electron barriers that were calculated at 0.6 eV or less, with 1.5 eV or more for holes, were 0.5 eV too low on average. About a fifth of the library was added after this comparison: most of its magnets, ordered alloys and semimetals, every crystal of over 24 atoms, and those with Pr, Nd or a noble gas. Eleven electron barriers with those metals, seven of them Cr's, were then 0.77 eV off, or 0.43 without Cr on BN, which was 2.2 eV too low. Three more were stopped unfinished.", "properties": {"electron barrier": {"bar": "missed, with an error in a change of substrate of 0.63 eV, against a bar of 0.40 and 1.31 for predicting no change", "least_change_taken_as_resolved": "0.65 eV"}, "hole barrier": {"bar": "missed, with an error in a change of substrate of 0.80 eV, against a bar of 0.40 and 1.71 for predicting no change", "least_change_taken_as_resolved": "0.8 eV"}}, "failed": {"a barrier's change between two metals on one substrate": "an error of 0.44 eV, against a bar of 0.40 and 0.38 for predicting no change", "work of separation": "an error in a change of 1.04 J/m², against a bar of 0.45 and 0.54 for predicting no change"}}, "known_limit": "Against measurements of liquid metals on crystals with a gap, this method's works of separation did worse than predicting no change. They are those of ideal, clean faces, and can be many times the measured ones, above all on diamond, SiC and nitrides. Our DFT code often warns that a k-mesh, which is shifted off Γ, lacks the crystal's symmetry. For 107 bulk crystals with that warning, the HSE06 gaps were within 0.1 eV of VASP's. Its effect on the slabs is untested.", "warnings": ["Nothing tests how far the two crystals would react in time, or whether this interface could be grown. Other faces, endings or oxygen contents can give very different values."], "caution": "Some of these results are doubtful; see the notes after them.", "substrate": {"formula": "TiNiSn", "space_group": "F-43m", "lattice_lengths_A": [5.893, 5.893, 5.893], "face": "(110)", "cells_in_the_ending": 1, "outer_planes_before_relaxing": "TiNiSn, TiNiSn at 2.1 Å", "on_the_relaxed_bare_face": "each element's outermost atom lies at a depth of 0.0 Å for Sn, 0.3 Å for Ti and 0.3 Å for Ni", "hse06_gap_eV": 0.6, "r2scan_rvv10_gap_without_spin_orbit_coupling_eV": 0.54, "spin_orbit_coupling_included": true, "bare_ionisation_energy_eV": 4.87, "bare_electron_affinity_eV": 4.27}, "film": {"formula": "NbAs", "space_group": "I4_1md", "lattice_lengths_A": [3.454, 3.454, 11.718], "face": "(001)", "cells_in_the_ending": 1, "outer_planes_before_relaxing": "Nb, As at 1.0 Å, Nb at 2.9 Å", "on_the_relaxed_bare_face": "each element's outermost atom lies at a depth of 0.0 Å for As and 1.0 Å for Nb", "note": "The lattice lengths are the unstrained crystal's, and the bare levels the strained film's.", "bare_work_function_eV": 4.5}, "fit": "6 cells of NbAs(001) on 3 of TiNiSn(110), in 73.7 Å² and 147 atoms; the film is strained by +4.5% and −1.5% in the plane and −1.1% along its normal", "values": {"electron_barrier_eV": null, "hole_barrier_eV": null, "work_of_separation_J_per_m2": 1.95, "shortest_distance_across_A": null, "interface_dipole_eV": null}, "standard_errors": {}, "definitions": {"electron_barrier_eV": "The substrate's conduction edge less the Fermi level.", "hole_barrier_eV": "The Fermi level less the substrate's valence edge.", "work_of_separation_J_per_m2": "The energy to part the interface into two relaxed slabs, with the film still strained.", "shortest_distance_across_A": "The shortest distance between an atom of the substrate and one of the film.", "interface_dipole_eV": "How far joining raises the film's levels against the substrate's, from where a common vacuum level puts them."}, "search": ["the learned potential PET-MAD, with D3's dispersion, relaxed 32 placings, and has a work of separation of 3.78 J/m² for the first joined cell, against its own bare slabs", "TiNiSn ends, before relaxing and in one cell of its face, in TiNiSn, TiNiSn at 2.1 Å", "NbAs ends, before relaxing and in one cell of its face, in Nb, As at 1.0 Å, Nb at 2.9 Å"], "other_endings": [], "bonding": null, "structure": {"cell_A": [[4.167, 5.893, 0.0], [-8.334, 5.893, 0.0], [0.0, 0.0, 46.08]], "symbols": "Ti Ni Sn Ti Ni Sn Ti Ni Sn Ti Ni Sn Ti Ni Sn Ti Ni Sn Ti Ni Sn Ti Ni Sn Ti Ni Sn Ti Ni Sn Ti Ni Sn Ti Ni Sn Ti Ni Sn Ti Ni Sn Ti Ni Sn Ti Ni Sn Ti Ni Sn Ti Ni Sn Ti Ni Sn Ti Ni Sn Ti Ni Sn Ti Ni Sn Ti Ni Sn Ti Ni Sn Ti Ni Sn Ti Ni Sn Ti Ni Sn Ti Ni Sn Ti Ni Sn Ti Ni Sn Ti Ni Sn Ti Ni Sn Ti Ni Sn As Nb As Nb As Nb As Nb As Nb As Nb As Nb As Nb As Nb As Nb As Nb As Nb As Nb As Nb As Nb As Nb As Nb As Nb As Nb As Nb As Nb As Nb As Nb As Nb", "substrate_atoms": 99, "positions_from_the_learned_potential_A": [[-4.17, 5.79, 7.0], [-2.08, 10.25, 6.98], [-4.17, 8.76, 6.71], [-2.08, 8.84, 8.9], [-4.17, 7.36, 8.93], [-2.08, 5.9, 8.97], [-4.17, 5.9, 11.03], [-2.08, 10.31, 11.03], [-4.17, 8.84, 11.01], [-2.08, 8.84, 13.09], [-4.17, 7.37, 13.09], [-2.08, 5.89, 13.09], [-4.17, 5.89, 15.18], [-6.25, 4.42, 15.18], [-4.17, 8.84, 15.18], [-2.08, 8.84, 17.26], [-4.17, 7.37, 17.26], [-2.08, 5.89, 17.26], [-4.17, 5.89, 19.34], [-6.25, 4.42, 19.34], [-4.17, 8.84, 19.34], [-2.08, 8.84, 21.43], [-4.17, 7.37, 21.43], [-2.08, 5.89, 21.43], [-4.17, 5.88, 23.5], [-2.08, 10.31, 23.49], [-4.17, 8.83, 23.52], [-2.09, 8.86, 25.64], [-4.17, 7.34, 25.6], [-2.08, 5.92, 25.54], [-4.17, 5.8, 27.53], [-2.09, 10.28, 27.52], [-4.17, 8.73, 27.83], [-4.17, 11.68, 7.0], [2.08, 4.35, 6.98], [0.0, 2.87, 6.71], [-6.25, 8.84, 8.9], [0.0, 1.46, 8.93], [-6.25, 5.9, 8.97], [0.0, 0.0, 11.03], [2.08, 4.42, 11.03], [-0.0, 2.95, 11.01], [2.08, 2.95, 13.09], [0.0, 1.47, 13.09], [-6.25, 5.89, 13.09], [0.0, 0.0, 15.18], [2.08, 4.42, 15.18], [0.0, 2.95, 15.18], [2.08, 2.95, 17.26], [0.0, 1.47, 17.26], [-6.25, 5.89, 17.26], [0.0, 0.0, 19.34], [2.08, 4.42, 19.34], [0.0, 2.95, 19.34], [2.08, 2.95, 21.43], [0.0, 1.47, 21.43], [-6.25, 5.89, 21.43], [-4.17, 11.77, 23.5], [2.08, 4.42, 23.49], [0.0, 2.94, 23.52], [2.08, 2.97, 25.64], [0.0, 1.44, 25.6], [-6.25, 5.92, 25.54], [-4.17, 11.69, 27.53], [2.08, 4.39, 27.52], [-0.0, 2.84, 27.83], [0.0, 5.79, 7.0], [-2.08, 4.35, 6.98], [0.0, 8.76, 6.71], [-2.08, 2.94, 8.9], [0.0, 7.36, 8.93], [2.08, 5.9, 8.97], [0.0, 5.9, 11.03], [-2.08, 4.42, 11.03], [-4.17, 2.95, 11.01], [-2.08, 2.95, 13.09], [-0.0, 7.37, 13.09], [2.08, 5.89, 13.09], [0.0, 5.89, 15.18], [-2.08, 4.42, 15.18], [-4.17, 2.95, 15.18], [-2.08, 2.95, 17.26], [-0.0, 7.37, 17.26], [2.08, 5.89, 17.26], [0.0, 5.89, 19.34], [-2.08, 4.42, 19.34], [-4.17, 2.95, 19.34], [-2.08, 2.95, 21.43], [-0.0, 7.37, 21.43], [2.08, 5.89, 21.43], [-0.0, 5.88, 23.5], [-2.08, 4.42, 23.49], [0.0, 8.83, 23.52], [-2.09, 2.97, 25.64], [0.0, 7.34, 25.6], [2.08, 5.92, 25.54], [-0.0, 5.8, 27.53], [-2.09, 4.39, 27.52], [-0.0, 8.73, 27.83], [-3.72, 6.63, 39.37], [-6.15, 6.14, 38.48], [-4.76, 5.16, 36.46], [-5.11, 7.62, 35.49], [-6.15, 6.14, 33.59], [-3.72, 6.64, 32.68], [-3.72, 6.64, 29.9], [-4.07, 9.09, 30.87], [-0.95, 4.67, 39.37], [-3.37, 4.18, 38.48], [-1.99, 3.2, 36.46], [-2.33, 5.65, 35.49], [-3.37, 4.18, 33.59], [-0.94, 4.67, 32.68], [1.83, 2.71, 29.9], [-0.6, 2.22, 30.87], [1.83, 2.7, 39.37], [-0.6, 2.21, 38.48], [0.79, 1.23, 36.46], [0.44, 3.69, 35.49], [-0.6, 2.22, 33.59], [1.83, 2.71, 32.68], [1.14, 7.62, 29.9], [-1.29, 7.13, 30.87], [-1.64, 9.58, 39.37], [-4.07, 9.09, 38.48], [-2.68, 8.11, 36.46], [-3.03, 10.56, 35.49], [-4.07, 9.09, 33.59], [-1.64, 9.58, 32.68], [-0.94, 4.67, 29.9], [-6.15, 6.14, 30.87], [1.14, 7.62, 39.37], [-1.29, 7.13, 38.48], [0.1, 6.14, 36.46], [-0.25, 8.6, 35.49], [-1.29, 7.13, 33.59], [1.14, 7.62, 32.68], [-1.64, 9.58, 29.9], [1.49, 5.16, 30.87], [3.92, 5.65, 39.37], [1.49, 5.16, 38.48], [2.88, 4.18, 36.46], [2.53, 6.64, 35.49], [1.49, 5.16, 33.59], [3.92, 5.65, 32.68], [3.92, 5.65, 29.9], [-3.38, 4.18, 30.87]], "relaxed_positions_A": [[-4.17, 5.79, 7.0], [-2.08, 10.25, 6.98], [-4.17, 8.76, 6.71], [-2.08, 8.84, 8.9], [-4.17, 7.36, 8.93], [-2.08, 5.9, 8.97], [-4.17, 5.9, 11.03], [-2.08, 10.31, 11.03], [-4.17, 8.84, 11.01], [-2.08, 8.84, 13.09], [-4.17, 7.37, 13.09], [-2.08, 5.89, 13.09], [-4.17, 5.89, 15.18], [-6.25, 4.42, 15.18], [-4.17, 8.84, 15.18], [-2.08, 8.84, 17.26], [-4.17, 7.37, 17.26], [-2.08, 5.89, 17.26], [-4.17, 5.89, 19.34], [-6.25, 4.42, 19.34], [-4.17, 8.84, 19.34], [-2.08, 8.84, 21.43], [-4.17, 7.37, 21.43], [-2.08, 5.89, 21.43], [-4.15, 5.89, 23.51], [-2.08, 10.3, 23.5], [-4.18, 8.83, 23.51], [-2.09, 8.85, 25.57], [-4.15, 7.34, 25.57], [-2.04, 5.9, 25.62], [-4.17, 5.82, 27.62], [-2.06, 10.36, 27.66], [-4.13, 8.82, 27.62], [-4.17, 11.68, 7.0], [2.08, 4.35, 6.98], [0.0, 2.87, 6.71], [-6.25, 8.84, 8.9], [0.0, 1.46, 8.93], [-6.25, 5.9, 8.97], [0.0, 0.0, 11.03], [2.08, 4.42, 11.03], [-0.0, 2.95, 11.01], [2.08, 2.95, 13.09], [0.0, 1.47, 13.09], [-6.25, 5.89, 13.09], [0.0, 0.0, 15.18], [2.08, 4.42, 15.18], [0.0, 2.95, 15.18], [2.08, 2.95, 17.26], [0.0, 1.47, 17.26], [-6.25, 5.89, 17.26], [0.0, 0.0, 19.34], [2.08, 4.42, 19.34], [0.0, 2.95, 19.34], [2.08, 2.95, 21.43], [0.0, 1.47, 21.43], [-6.25, 5.89, 21.43], [-4.18, 11.77, 23.5], [2.08, 4.42, 23.52], [0.01, 2.94, 23.49], [2.06, 2.93, 25.62], [-0.01, 1.43, 25.54], [-6.24, 5.9, 25.56], [-4.16, 11.67, 27.57], [2.03, 4.32, 27.73], [-0.12, 2.83, 27.65], [0.0, 5.79, 7.0], [-2.08, 4.35, 6.98], [0.0, 8.76, 6.71], [-2.08, 2.94, 8.9], [0.0, 7.36, 8.93], [2.08, 5.9, 8.97], [0.0, 5.9, 11.03], [-2.08, 4.42, 11.03], [-4.17, 2.95, 11.01], [-2.08, 2.95, 13.09], [0.0, 7.37, 13.09], [2.08, 5.89, 13.09], [0.0, 5.89, 15.18], [-2.08, 4.42, 15.18], [-4.17, 2.95, 15.18], [-2.08, 2.95, 17.26], [0.0, 7.37, 17.26], [2.08, 5.89, 17.26], [0.0, 5.89, 19.34], [-2.08, 4.42, 19.34], [-4.17, 2.95, 19.34], [-2.08, 2.95, 21.43], [0.0, 7.37, 21.43], [2.08, 5.89, 21.43], [0.0, 5.89, 23.52], [-2.07, 4.42, 23.51], [0.0, 8.84, 23.51], [-2.05, 2.94, 25.53], [0.03, 7.35, 25.59], [2.06, 5.85, 25.63], [0.08, 5.92, 27.81], [-2.09, 4.49, 27.68], [0.06, 8.89, 27.54], [-3.73, 6.66, 39.28], [-6.16, 6.17, 38.38], [-4.77, 5.19, 36.37], [-5.12, 7.65, 35.39], [-6.16, 6.18, 33.49], [-3.72, 6.66, 32.6], [-3.68, 6.71, 29.86], [-4.13, 9.12, 30.74], [-0.95, 4.7, 39.28], [-3.38, 4.21, 38.38], [-1.99, 3.22, 36.37], [-2.34, 5.68, 35.39], [-3.38, 4.21, 33.5], [-0.96, 4.69, 32.6], [1.81, 2.76, 29.77], [-0.6, 2.25, 30.69], [1.83, 2.73, 39.28], [-0.6, 2.24, 38.38], [0.79, 1.26, 36.37], [0.44, 3.72, 35.39], [-0.61, 2.25, 33.49], [1.83, 2.73, 32.61], [1.14, 7.55, 29.75], [-1.31, 7.2, 30.8], [-1.65, 9.61, 39.28], [-4.07, 9.12, 38.38], [-2.69, 8.14, 36.37], [-3.03, 10.59, 35.39], [-4.08, 9.11, 33.5], [-1.64, 9.61, 32.63], [-1.05, 4.74, 29.81], [-6.16, 6.2, 30.71], [1.13, 7.64, 39.28], [-1.3, 7.15, 38.38], [0.09, 6.17, 36.37], [-0.26, 8.63, 35.39], [-1.3, 7.15, 33.51], [1.13, 7.66, 32.58], [-1.67, 9.63, 29.86], [1.41, 5.14, 30.71], [3.91, 5.68, 39.28], [1.48, 5.19, 38.38], [2.87, 4.21, 36.37], [2.52, 6.66, 35.39], [1.48, 5.19, 33.49], [3.92, 5.69, 32.63], [3.86, 5.69, 29.99], [-3.4, 4.16, 30.75]], "largest_force_eV_per_A": 0.046}, "notes_on_the_results": {"warnings": ["Alone, the slab of TiNiSn has states deep in its gap, as a face that isn't fully reconstructed does. Its bare levels, the dipole and the work may therefore be far from a real surface's, and so may the line-up where the crystals hardly bond.", "The joined cell has rearranged, moving an atom of Nb in NbAs by 2.1 Å, and another search could end elsewhere.", "Alone, the slab of NbAs has rearranged, moving an atom of Nb by 2.1 Å, much as in the joined cell. Its bare levels are that slab's, and the work is measured against it.", "The new slab is one more start, and not a search of the face's reconstructions, and the second joined cell is one more placing. A lower joined cell would have a higher work, and could have another line-up and dipole. The comparison with measurements had each search's own bare slabs and joined cell, so it doesn't test a work that is found this way.", "The two joined cells are within 0.15 J/m² of each other, so either may form."], "why_null": "Values of electron_barrier_eV, hole_barrier_eV, shortest_distance_across_A, interface_dipole_eV and bonding that aren't known to be sound are left out."}, "run_times": ["structure search with the learned potential PET-MAD and D3 (147 atoms): 139 s on 16 vCPUs (Intel Xeon).", "r²SCAN+rVV10 potentials and edges of a bulk crystal in our DFT code (3 atoms): 7 s on 16 vCPUs (AMD EPYC).", "HSE06 band edges of a bulk crystal in our DFT code (3 atoms): 9 s on 16 vCPUs (Intel Xeon).", "r²SCAN+rVV10 relaxation of a slab in our DFT code, 3 runs (48 to 147 atoms): 157 to 721 s each on 16 vCPUs (Intel Xeon).", "r²SCAN+rVV10 single point of a slab in our DFT code (147 atoms): 336 s on 60 vCPUs (AMD EPYC).", "r²SCAN+rVV10 single point of a slab in our DFT code (99 atoms): 384 s on 16 vCPUs (Intel Xeon).", "r²SCAN+rVV10 relaxation of a slab in our DFT code (48 atoms): 357 s on 16 vCPUs (Intel Xeon).", "r²SCAN+rVV10 single point of a slab in our DFT code (48 atoms): 439 s on 16 vCPUs (Intel Xeon).", "r²SCAN+rVV10 single point of a slab in our DFT code, 2 runs (147 atoms): 237 to 255 s each on 32 vCPUs (AMD EPYC).", "r²SCAN+rVV10 single point of a slab in our DFT code (99 atoms): 166 s on 16 vCPUs (AMD EPYC).", "r²SCAN+rVV10 single point of a slab in our DFT code, 2 runs (48 atoms): 87 to 196 s each on 8 vCPUs (AMD EPYC, Intel Xeon).", "potentials and band edges of a bulk crystal in our DFT code, in r²SCAN+rVV10 (3 atoms): 7 s on 16 vCPUs (Intel Xeon).", "r²SCAN+rVV10 relaxation of a slab in our DFT code (48 atoms): 58 s on 8 vCPUs (AMD EPYC).", "search of a film's placings with the learned potential PET-MAD and D3 (147 atoms): 64 s on 16 vCPUs (Intel Xeon).", "r²SCAN+rVV10 relaxation of a slab in our DFT code (147 atoms): 940 s on 16 vCPUs (Intel Xeon).", "HSE06 band edges of TiNiSn, at listed points and over the zone, in our DFT code (3 atoms): 10 s on 16 vCPUs (AMD EPYC)."]}